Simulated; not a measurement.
{"formula": "Ba2YCu5S6", "space_group": "C2/m", "property": "elastic stiffness", "method": {"name": "r²SCAN, from the stresses under strains of about 1% with the atoms relaxed, at 0 K", "program": "dft", "known_error": "In our tests of r²SCAN on semiconductors and insulators without moments, the bulk modulus was typically 6% from the measured one (167 crystals), and the shear modulus 4%, mostly too high (57)."}, "notes": ["The constants are the independent ones, in Voigt's notation, with x along a and y in the plane of a and b.", "The first three moduli are a polycrystal's, as Hill's means of Reuss's and Voigt's bounds, and they give the sound speeds and the Debye temperature. The hydrostatic bulk modulus is a single crystal's, in the limit of zero pressure. The minimum conductivity is Cahill's estimate of what vibrations alone would carry in the same solid fully disordered, at high temperature, and isn't the crystal's.", "An elastically stable crystal can still have unstable vibrations.", "The remaining notes are on the crystal's structure and ground state.", "r²SCAN puts Cu's and Ag's filled d levels too high, so such a compound's gap is typically 0.6 to 1.1 eV too narrow, and can close."], "structure": {"cell": {"a": 13.781, "b": 4.022, "c": 10.189, "beta": 91.82}, "sites": [["Ba", "4i", 0.2597, 0, 0.7712], ["Y", "2a", 0, 0, 0], ["Cu", "2d", 0, 0.5, 0.5], ["Cu", "4i", 0.114, 0, 0.4717], ["Cu", "4i", 0.4697, 0, 0.2486], ["S", "4i", 0.0633, 0, 0.2559], ["S", "4i", 0.3498, 0, 0.427], ["S", "4i", 0.3708, 0, 0.0586]], "relaxed_in": "r²SCAN", "starting_structure": "a guess, made by putting other elements into another crystal's structure, and relaxing or resizing it with learned potentials"}, "values": {"bulk_modulus_GPa": 61.8, "shear_modulus_GPa": 33.3, "young_modulus_GPa": 84.7, "poisson_ratio": 0.27, "elastically_stable": true, "elastic_constants_GPa": {"C11": 83.7, "C12": 39.9, "C13": 39.8, "C22": 134, "C23": 35.7, "C33": 124, "C44": 29.4, "C55": 28.5, "C66": 42.8, "C15": 3.5, "C25": -5.3, "C35": 19.8, "C46": 0.7}, "density_g_per_cm3": 5.14, "hydrostatic_bulk_modulus_GPa": 60.0, "bulk_modulus_bounds_GPa": [60.0, 63.5], "shear_modulus_bounds_GPa": [31.4, 35.2], "universal_anisotropy_index": 0.66, "bulk_over_shear_modulus": 1.86, "young_moduli_along_x_y_z_GPa": [64.3, 108, 89.1], "linear_compressibilities_along_x_y_z_per_TPa": [7.97, 3.58, 5.11], "longitudinal_sound_speed_km_per_s": 4.54, "transverse_sound_speed_km_per_s": 2.55, "mean_sound_speed_km_per_s": 2.83, "debye_temperature_K": 310, "minimum_lattice_thermal_conductivity_W_per_m_K": 0.72}, "ground_state": {"method": "r²SCAN", "program": "dft", "energy_above_hull_meV_per_atom": 5, "magnetic_order": "none"}, "run_times": {"this_property": ["r²SCAN relaxation in a fixed cell for the elastic constants, 9 runs (14 atoms, 80 k-points): from 14 s (4 steps) to 29 s (5 steps) on 16 vCPUs (AMD EPYC), summing to 3.0 min."]}}